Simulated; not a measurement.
{"property": "wetting of a surface by a metal: the energies of its first pseudomorphic layers", "metal": "Cu", "substrate": "W(100)", "series": ["Whole layers on W(100), by the metal", "Whole layers of Cu, by the substrate"], "slab": "The slab was cut from the bulk crystal, and its lowest 2 atoms are held. Its cell has 10 atoms.", "method": "Plane-wave PAW DFT, with a dipole correction, a 15×15 k-mesh and 0.15 eV of Gaussian smearing, from which the energies are extrapolated to none. r²SCAN+rVV10 (cutoff 450 eV) chose the structures. PBEsol (420 eV), rev-vdW-DF2 (420 eV) and RPBE (420 eV) relaxed those again wherever they give a value, with no wider search. Each of these has its own lattice constant. In the DFT code each final energy had a search for lower electronic states with collinear spins, which doesn't try every magnetic order. There is no spin–orbit, zero-point or thermal term, and no vibrations were calculated. The free atom is in each method's lowest state, which needn't be the real atom's.", "search": "Each layer has one atom in the face's smallest cell. It was relaxed from each deep hollow of the best stack so far. Each method then relaxed the best again from a shifted start with no symmetry, while the other places may be saddles. The buried layer began as the first, with its atom and the substrate's top one swapped. The face's smallest cell allows nothing with a longer period, such as a slightly denser or looser layer, a dislocation, a ripple, or an alloy or antiferromagnetic order within a layer, any of which could lie lower. The clean face is unreconstructed too, which favours wetting where the real one reconstructs.", "definitions": "A layer's energy is the best stack's with it less the best without it, for each atom, over the unstrained bulk metal. If the first is negative, a whole layer is lower than large islands on this bare surface, so the metal wets it in equilibrium. If it's positive, this pseudomorphic layer alone doesn't wet.", "known_errors": "This method missed our own mark against measurements. In r²SCAN+rVV10 the first layer's sign gave the observed growth in 29 of 35 pairs, and wrongly said 'wets' in 1 and 'does not wet' in 5, while guessing that metals alone are wetted gets 29. Most of the latter misses are cobalt's. Real growth needn't be in equilibrium, and no nitride or carbide was among those pairs. On twelve of their own faces, metals' layers, which should be zero, were within 0.04 eV of it (about 1% of their cohesive energies). The smallest cell can hold a layer that isn't stable. Growing a stack layer by layer can miss a lower one. ", "doubts": ["Some of these results are doubtful; see the notes after them."], "layers'_energies_over_the_bulk_metal_eV": {"layer 1": {"r²SCAN+rVV10": -0.52, "PBEsol": -0.51, "rev-vdW-DF2": -0.52, "RPBE": -0.56}, "layer 2": {"r²SCAN+rVV10": -0.26, "PBEsol": -0.22, "rev-vdW-DF2": -0.23, "RPBE": -0.25}, "layer 3": {"r²SCAN+rVV10": 0.26, "PBEsol": 0.24, "rev-vdW-DF2": 0.19, "RPBE": 0.18}}, "agreement_on_the_sign": {"layer 1": "all 4 methods agree", "layer 2": "all 4 methods agree", "layer 3": "all 4 methods agree"}, "first_layer's_change_of_the_surface_energy_J_per_m2": {"r²SCAN+rVV10": -0.83, "PBEsol": -0.82, "rev-vdW-DF2": -0.83, "RPBE": -0.88}, "first_layer's_binding_against_free_atoms_eV": {"r²SCAN+rVV10": 4.65, "PBEsol": 4.58, "rev-vdW-DF2": 4.12, "RPBE": 3.6}, "first_layer_buried_under_the_substrate's_top_layer_over_lying_on_it_eV": {"r²SCAN+rVV10": 1.61, "PBEsol": 1.59, "rev-vdW-DF2": 1.6, "RPBE": 1.67}, "free_atom's_unpaired_electrons": {"r²SCAN+rVV10": 1.0, "PBEsol": 1.0, "rev-vdW-DF2": 1.0, "RPBE": 1.0}, "bulk_metal_cohesive_energy_eV": {"r²SCAN+rVV10": 4.14, "PBEsol": 4.08, "rev-vdW-DF2": 3.6, "RPBE": 3.04}, "in_r²SCAN+rVV10": {"surface_cell_ang": [[3.162, 0.0], [0.0, 3.162]], "bulk_metal": "fcc, with a = 3.561 Å", "principal_strains_of_the_layers_percent": {"against its own fcc (100)": [25.6, 25.6], "against bcc (100) at the same volume per atom": [11.9, 11.9]}, "clean_slab": {"work_function_eV": 4.2}, "with 1 layer": {"neighbours_beneath_from_the_first_layer_up": ["4 W at 2.60 Å and 1 W at 2.84 Å, and straight above W at a depth of 2.84 Å"], "bader_charges_from_the_first_layer_up_e": [-0.28], "Hirshfeld_moments_from_the_first_layer_up_muB": [0.11], "top_layer's_d_band_centre_within_-10_to_8_eV_of_the_Fermi_level_eV": -2.65, "work_function_eV": 4.94, "atoms_ang": ["W 0.000 0.000 2.000", "W 1.581 1.581 3.581", "W 0.000 0.000 5.150", "W 1.581 1.581 6.737", "W 0.000 0.000 8.305", "W 1.581 1.581 9.896", "W 0.000 0.000 11.467", "W 1.581 1.581 13.050", "W 0.000 0.000 14.632", "W 1.581 1.581 16.144", "Cu 3.162 3.162 17.475"]}, "with 2 layers": {"neighbours_beneath_from_the_first_layer_up": ["4 W at 2.66 Å and 1 W at 2.94 Å, and straight above W at a depth of 2.94 Å", "4 Cu at 2.48 Å and 1 W at 2.50 Å, and straight above W at a depth of 2.50 Å"], "bader_charges_from_the_first_layer_up_e": [-0.23, -0.06], "Hirshfeld_moments_from_the_first_layer_up_muB": [0.0, 0.0], "top_layer's_d_band_centre_within_-10_to_8_eV_of_the_Fermi_level_eV": -2.46, "work_function_eV": 3.67, "atoms_ang": ["W 0.000 0.000 2.000", "W 1.581 1.581 3.581", "W 0.000 0.000 5.151", "W 1.581 1.581 6.737", "W 0.000 0.000 8.308", "W 1.581 1.581 9.899", "W 0.000 0.000 11.472", "W 1.581 1.581 13.052", "W 0.000 0.000 14.641", "W 1.581 1.581 16.149", "Cu 3.162 3.162 17.583", "Cu 4.742 4.742 18.653"]}, "with 3 layers": {"neighbours_beneath_from_the_first_layer_up": ["4 W at 2.64 Å and 1 W at 2.90 Å, and straight above W at a depth of 2.90 Å", "4 Cu at 2.57 Å and 1 W at 2.68 Å, and straight above W at a depth of 2.68 Å", "1 Cu at 2.39 Å and 4 Cu at 2.50 Å, and straight above Cu at a depth of 2.39 Å"], "bader_charges_from_the_first_layer_up_e": [-0.22, -0.05, -0.01], "Hirshfeld_moments_from_the_first_layer_up_muB": [0.0, 0.0, 0.0], "top_layer's_d_band_centre_within_-10_to_8_eV_of_the_Fermi_level_eV": -1.96, "work_function_eV": 4.71, "atoms_ang": ["W 0.000 0.000 2.000", "W 1.581 1.581 3.581", "W 0.000 0.000 5.151", "W 1.581 1.581 6.737", "W 0.000 0.000 8.308", "W 1.581 1.581 9.897", "W 0.000 0.000 11.471", "W 1.581 1.581 13.051", "W 0.000 0.000 14.640", "W 1.581 1.581 16.135", "Cu 3.162 3.162 17.538", "Cu 4.742 4.742 18.813", "Cu 6.323 6.323 19.924"]}, "with the buried layer": {"top_atoms_ang": ["W 1.581 1.581 13.056", "W 0.000 0.000 14.622", "Cu 1.581 1.581 15.955", "W 3.162 3.162 17.148"]}}, "notes_on_the_results": {"doubts": ["The clean slab is magnetic in r²SCAN+rVV10, which may be an artefact, and the energies there include whatever of that magnetism the metal quenches."]}, "run_times": ["r²SCAN+rVV10 relaxation of a bulk metal in the DFT code, 2 runs (1 atoms): 8 to 9 s each on 8 vCPUs (AMD EPYC).", "r²SCAN+rVV10 relaxation of a clean slab (10 atoms): 188 s on 16 vCPUs (AMD EPYC).", "r²SCAN+rVV10 relaxation of whole layers, with the search for lower states, in the DFT code, 4 runs (11 to 13 atoms): 194 to 232 s each on 8 vCPUs (AMD EPYC).", "r²SCAN+rVV10 relaxation of whole layers from a shifted start, with no symmetry, in the DFT code, 8 runs (11 to 13 atoms): 128 to 274 s each on 8 vCPUs (AMD EPYC).", "PBEsol relaxation of a bulk metal in the DFT code, 2 runs (1 atoms): 7 to 8 s each on 8 vCPUs (AMD EPYC).", "PBEsol relaxation of a clean slab (10 atoms): 10 s on 16 vCPUs (AMD EPYC).", "PBEsol relaxation of whole layers, with the search for lower states, in the DFT code, 4 runs (11 to 13 atoms): 79 to 103 s each on 8 vCPUs (AMD EPYC).", "PBEsol relaxation of whole layers from a shifted start, with no symmetry, in the DFT code, 4 runs (11 to 13 atoms): 36 to 69 s each on 8 vCPUs (AMD EPYC).", "rev-vdW-DF2 relaxation of a bulk metal in the DFT code, 2 runs (1 atoms): 8 to 12 s each on 8 vCPUs (AMD EPYC).", "rev-vdW-DF2 relaxation of a clean slab (10 atoms): 11 s on 16 vCPUs (AMD EPYC).", "rev-vdW-DF2 relaxation of whole layers, with the search for lower states, in the DFT code, 4 runs (11 to 13 atoms): 87 to 142 s each on 8 vCPUs (AMD EPYC).", "rev-vdW-DF2 relaxation of whole layers from a shifted start, with no symmetry, in the DFT code, 4 runs (11 to 13 atoms): 40 to 60 s each on 8 vCPUs (AMD EPYC).", "RPBE relaxation of a bulk metal in the DFT code, 2 runs (1 atoms): 6 to 7 s each on 8 vCPUs (AMD EPYC).", "RPBE relaxation of a clean slab (10 atoms): 12 s on 16 vCPUs (AMD EPYC).", "RPBE relaxation of whole layers, with the search for lower states, in the DFT code, 4 runs (11 to 13 atoms): 108 to 143 s each on 8 vCPUs (AMD EPYC).", "RPBE relaxation of whole layers from a shifted start, with no symmetry, in the DFT code, 4 runs (11 to 13 atoms): 51 to 59 s each on 8 vCPUs (AMD EPYC).", "r²SCAN+rVV10 single point of a clean slab, with the search for lower states, in the DFT code (10 atoms): 193 s on 16 vCPUs (AMD EPYC).", "r²SCAN+rVV10 states of a free atom in the DFT code (1 atoms): 31 s on 8 vCPUs (AMD EPYC).", "PBEsol single point of a clean slab, with the search for lower states, in the DFT code (10 atoms): 49 s on 16 vCPUs (AMD EPYC).", "PBEsol states of a free atom in the DFT code (1 atoms): 11 s on 8 vCPUs (AMD EPYC).", "rev-vdW-DF2 single point of a clean slab, with the search for lower states, in the DFT code (10 atoms): 43 s on 16 vCPUs (AMD EPYC).", "rev-vdW-DF2 states of a free atom in the DFT code (1 atoms): 23 s on 8 vCPUs (AMD EPYC).", "RPBE single point of a clean slab, with the search for lower states, in the DFT code (10 atoms): 49 s on 16 vCPUs (AMD EPYC).", "RPBE states of a free atom in the DFT code (1 atoms): 11 s on 8 vCPUs (AMD EPYC)."]}